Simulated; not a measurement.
{"reaction": "RhCl(PF3)2 + HN(CH3)2 → Rh(N(CH3)2)(PF3)2 + HCl", "what": "Protolysis in the gas: the N(CH3)2 of HN(CH3)2 takes the place of Cl on Rh, and that leaves with its H.", "about": "One reaction of two uncharged molecules in the gas. The first is a precursor for atomic layer or chemical vapour deposition, a fragment of one or the product of its earlier exchanges, and the other a co-reactant, etchant, by-product or radical that it may meet. Such reactions run where doses overlap, and are only analogues of those on a surface. The reaction was listed by rule, so the same pair may react faster in another way, and its molecules may never have been made. Each is taken as a monomer, though some, such as BH3 and many of Al's, dimerise. Formulas show which atoms are joined, and no multiple bonds.", "method": {"program": "PySCF 2.15.1, in Gaussian basis sets with density fitting. Elements beyond Kr have scalar-relativistic core potentials, and lighter ones no relativity.", "search": "The learned potential OrbMol-v2 searched each molecule's shapes, conformers and spins. It sought the path from random guesses with the bonds half made, and by drawing the free molecules together, and followed each saddle down on both sides. Isomers of one complex are taken to interconvert freely.", "structures": "The lowest few forms of each molecule and the lowest path's saddles were relaxed in ωB97X-D3(BJ), in def2-TZVP with def2-SVP on C and H. So were that path's intermediates, and the reactants' complex and the deepest one where the potential binds them by over 34 kJ/mol, in one whole spin. That functional also gave the harmonic vibrations (by finite differences), the dipoles, the Mayer bond orders and the Hirshfeld charges, whose free atoms are spherical, spin-restricted Hartree–Fock ones.", "energies": "Single points on those structures in def2-TZVPD, with no counterpoise correction. ωB97M-V is the main method, and each molecule has the spin that is lowest in it. Open shells are unrestricted, and so is a singlet saddle, pair's complex or molecule with a partly filled d shell, where ωB97X-D3(BJ) finds that lower. Those states were tested for stability only in that functional, from which the others start. The d⁰ molecules of Cr, Ru and Os were tested too, unless a doubt says otherwise, but are taken as open shells only where all four functionals prefer that by 8 kJ/mol or more, since exact exchange favours it. Other singlet molecules are restricted and untested. r²SCAN has no exact exchange, and usually puts barriers too low. Spin–orbit coupling is left out, but for the levels of free O, OH and halogen atoms, which are from separate first-order PBE0 runs in our DFT code.", "thermal_terms": "Ideal gases at 1 bar, of rigid rotors with unscaled harmonic vibrations, each in one conformer. The entropy of modes under about 100 cm⁻¹ is damped by Grimme's formula. All the methods share these terms.", "rates": "Transition-state theory from the free reactants over each saddle, with Eckart's tunnelling. That is in series with their meeting, as hard spheres 5 Å across, and with the products' parting, by detailed balance with such a meeting (or for a single product, with its falling apart at kT/h). They're forward rates, in the limit of high pressure, with any complex in a steady state. An error of 10 kJ/mol changes one eightfold at 300 °C. The shared entropies' error can be tenfold too, and isn't in the spread."}, "known_errors": ["Against measurements on small molecules, ωB97M-V missed three of our five marks. Its reaction enthalpies are off by 7 kJ/mol on average (8%) in 27 cases with no transition metal, which passed, and by 20 (24%) in 14 with one, which missed. Its 16 rates of abstraction are off threefold on average, which passed. Its 12 other rates are off twentyfold, and their changes between like cases by 106%, which missed. The worst are its only two of transition metals: Ti(NMe2)4 with NH3 is ten million times too slow, for no known reason, and Fe(CO)4 with H2, which changes spin, 20,000 times too fast. Its 20 activation energies are off by 7 kJ/mol (42%), which missed. In that order CCSD(T), which lacks that Ti case, is off by 6%, 16%, elevenfold, eightfold and 21%. Four more cases have no calculated rate. Nearly all the rates are of silanes and germanes, and none is of Mo, W, Ru, Rh or Ir, nor of an exchange between centres, a silylation, an addition to an oxo or a transfer of O.", "In 47 random cases with a rate, most of them small, a separate search from other random starts gave one over ten times higher in 1 (2%), by 300,000 times, and over ten times lower in 2.", "DFT refines only the potential's lowest saddle for a stage, unless that fails. "], "molecules": {"RhCl(PF3)2": {"spin": "singlet", "reacting_bonds": ["Rh–Cl 2.26 Å, order 0.86"], "charges_e": ["Rh +0.13"], "dipole_D": 2.99, "symmetry_number": 1}, "HN(CH3)2": {"spin": "singlet", "reacting_bonds": ["H–N 1.01 Å, order 0.98"], "dipole_D": 1.07, "symmetry_number": 1}, "Rh(N(CH3)2)(PF3)2": {"spin": "singlet", "reacting_bonds": ["Rh–N 1.91 Å, order 0.93"], "charges_e": ["Rh +0.11"], "dipole_D": 2.09, "symmetry_number": 1}, "HCl": {"spin": "singlet", "reacting_bonds": ["H–Cl 1.28 Å, order 0.99"], "dipole_D": 1.26, "symmetry_number": 1}}, "reaction_enthalpy_at_298_K_kJ_mol": {"ωB97M-V": 73.7, "PW6B95-D3(BJ)": 66.8, "PBE0-D3(BJ)": 62.9, "r²SCAN-D4": 51.2, "range": "22.5 kJ/mol, 35% of their mean size", "signs": "agree"}, "of_which_zero_point_kJ_mol": -14.1, "reaction_entropy_at_298_K_J_mol_K": -27.8, "ωB97M-V_reaction_free_energy_at_1_bar_kJ_mol": {"100 °C": 84.4, "200 °C": 87.5, "300 °C": 90.3, "400 °C": 93.1}, "paths": [{"whole_spin": "singlet", "tries": 64, "path": "The lowest found. A lower one may exist.", "stages": [{"no_barrier": "On the potential the free products can fall together into the reactants' complex with no barrier. ωB97X-D3(BJ) single points at 24 places on that approach, from +5 to -275 kJ/mol over those molecules in their lowest spins, show none over 4 kJ/mol, though one between two of them wouldn't show, and that functional and basis tend to bind more than ωB97M-V does."}], "lowest_complexes_found": [{"what": "the reactants' complex", "enthalpy_over_the_free_reactants_at_298_K_kJ_mol": {"ωB97M-V": -167.8, "PW6B95-D3(BJ)": -160.0, "PBE0-D3(BJ)": -165.1, "r²SCAN-D4": -166.8, "range": "7.8 kJ/mol, 5% of their mean size", "signs": "agree"}, "entropy_at_298_K_J_mol_K": -182.0, "parting": ["Rh–Cl 2.34 Å, order 0.72", "H–N 1.02 Å, order 0.92"], "forming": ["Rh–N 2.15 Å, order 0.42", "H–Cl 2.40 Å, order 0.06"], "charge_on_the_first_reactants_atoms_e": -0.23}]}], "rates": {"no_saddle": "The methods enter only by the reaction's free energy, so their agreement says nothing of the rate's error.", "°C": [100, 200, 300, 400], "log10_rate_constant_cm3_per_molecule_and_s": {"ωB97M-V": [-21.2, -19.0, -17.6, -16.5], "PW6B95-D3(BJ)": [-20.3, -18.3, -16.9, -16.0], "PBE0-D3(BJ)": [-19.7, -17.8, -16.6, -15.7], "r²SCAN-D4": [-18.1, -16.5, -15.5, -14.8], "range": [3.1, 2.5, 2.1, 1.7]}, "ωB97M-V_log10_chance_per_collision": [-11.8, -9.6, -8.2, -7.2], "ωB97M-V_limited_at_300_°C_by": "the products' parting, so this is only a ceiling, and the need to line up can make the real rate far lower"}, "doubts": ["Some of these results are doubtful; see the notes after them."], "notes_on_the_results": {"doubts": ["At 100 °C and 1 bar a complex's free energy in ωB97M-V is 99 kJ/mol under both the free reactants' and the products'. So once collisions have cooled it the pair can be held there, and the products may come far more slowly than this rate, which counts only free reactants."]}, "run_times": ["search over shapes, conformers and spins, with the learned potential OrbMol-v2, 4 runs (2 to 18 atoms): 10 to 47 s each on 4 vCPUs (AMD EPYC, Intel Xeon).", "ωB97X-D3(BJ) relaxations and vibrations, and single points in four functionals, in PySCF, 2 runs (10 to 18 atoms): 1,721 to 6,175 s each on 16 vCPUs (AMD EPYC).", "ωB97X-D3(BJ) relaxations and vibrations, and single points in four functionals, in PySCF, 2 runs (2 to 10 atoms): 8 to 95 s each on 4 vCPUs (AMD EPYC).", "search for a reaction's path, with the learned potential OrbMol-v2 (20 atoms): 699 s on 16 vCPUs (AMD EPYC).", "ωB97X-D3(BJ) single points along a path, in PySCF (20 atoms): 2,204 s on 32 vCPUs (AMD EPYC).", "ωB97X-D3(BJ) relaxation of a complex, its vibrations, and single points in four functionals, in PySCF (20 atoms): 2,347 s on 32 vCPUs (AMD EPYC)."]}